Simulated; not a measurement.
{"property": "energy of slip along a plane", "host": "W", "host_structure": "A15", "slip": "slip by [1 0 0] on (0 1 1)", "series": ["The slip by [1 0 0] on (0 1 1) in A15 crystals", "Slip in A15 W"], "definition": "It's the generalised stacking-fault energy: the excess over the perfect crystal, for each unit of area, as the crystal above a plane slips on that below. Its highest value is the unstable fault energy, and isn't a dislocation's Peierls barrier. On the straight path the atoms and the cell relax only along the normal. Its second half mirrors its first. On the free path they also relax sideways, at right angles to the vector. No atom relaxes along the vector, and the plane keeps its smallest cell, so a lower route may exist. This slip was chosen for its wide gap and short vector, and needn't be one that the crystal uses. Where the plane has unlike gaps between its layers of atoms, the curve is for one of them, which the structure shows.", "method": "r²SCAN, with plane waves and PAW, in a leaning periodic cell of 48 atoms with no vacuum, and one slip plane in its 21 Å. The learned potential PET-MAD mapped 187 shifts, up to 1.8 Å to either side of the straight path. Its lowest route gave the free path's starts. The plane waves faded out smoothly about a cutoff of 330 eV, with Gaussian smearing of 0.2 eV, and energies are taken to zero width. It was relaxed on 7×5×2 (generalised) k-points, and its energy is on 11×8×2 (generalised). The DFT code's search for lower electronic states ran on each final structure, on the coarser mesh, and included magnetic ones. PBEsol, RPBE and LDA repeated the highest points as single points on r²SCAN's structures, at 330, 330 and 330 eV. The structures were scaled by 0.996 for PBEsol, 1.009 for RPBE and 0.990 for LDA, which brings the pure host to that functional's own volume. There is no spin–orbit coupling, and no vibration or temperature. Neighbours are listed out to 3.08 Å, or to 1.22 times the nearest one's distance if that is more.", "known_errors": "The energy of slip hasn't been checked against measurements. Cells half as long again moved six curves' tops by 0.3% on average. A search on a wider grid, with about four times the points, found no lower unbroken path for any of 20 curves drawn at random.", "geometry_r2SCAN": {"vector_in_the_printed_cells_ang": [-5.054, 0.0, 0.0], "its_length_ang": 5.054, "gap_between_the_atomic_planes_ang": 0.893}, "straight_path": {"highest_energy_mJ_per_m2": {"r2SCAN": 2901, "PBEsol": 2868, "RPBE": 2674, "LDA": 2858}, "agreement": "The methods agree on the sign. They span 227, or 8% of their mean size.", "its_share_of_the_vector": 0.5, "steepest_slope_r2SCAN_GPa": 31.49, "curve_r2SCAN": {"share_of_the_vector": [0.062, 0.125, 0.188, 0.25, 0.312, 0.375, 0.438, 0.5], "energy_mJ_per_m2": [298, 1129, 2046, 2565, 2801, 2855, 2877, 2901], "restoring_stress_GPa": [18.58, 31.02, 22.55, 11.45, 3.84, 0.58, 1.06, 0.0], "expansion_along_the_normal_ang": [0.01, 0.05, 0.12, 0.19, 0.24, 0.26, 0.3, 0.32], "shortest_distance_across_the_plane_ang": ["W–W 2.56", "W–W 2.65", "W–W 2.59", "W–W 2.52", "W–W 2.48", "W–W 2.46", "W–W 2.48", "W–W 2.49"]}, "at_the_highest_point_r2SCAN": {"on_the_coarser_mesh_mJ_per_m2": 2896, "nearest_inequivalent_atoms": [{"element": "W", "height_ang": -2.23, "neighbours_ang": "1 W at 2.405, 1 W at 2.507, 1 W at 2.810, 3 W at 2.869, 2 W at 3.079", "bader_charge_e": 0.1}, {"element": "W", "height_ang": -1.21, "neighbours_ang": "3 W at 2.744, 2 W at 2.854, 3 W at 2.869, 2 W at 2.914, 1 W at 2.921", "bader_charge_e": -0.1}, {"element": "W", "height_ang": -0.62, "neighbours_ang": "1 W at 2.405, 1 W at 2.485, 3 W at 2.744, 2 W at 2.950", "bader_charge_e": -0.09}, {"element": "W", "height_ang": 0.62, "neighbours_ang": "2 W at 2.527, 4 W at 2.854", "bader_charge_e": -0.03}, {"element": "W", "height_ang": 1.86, "neighbours_ang": "1 W at 2.406, 1 W at 2.485, 3 W at 2.744, 2 W at 2.950", "bader_charge_e": -0.09}, {"element": "W", "height_ang": 2.45, "neighbours_ang": "3 W at 2.744, 2 W at 2.854, 3 W at 2.868, 2 W at 2.913, 1 W at 2.920", "bader_charge_e": -0.1}], "cell_ang": [[5.054, 0.0, 0.0], [0.0, 7.148, 0.0], [-2.527, 0.0, 21.758]], "atoms_ang": ["W 3.791 1.787 0.565", "W 1.264 1.787 0.565", "W 2.527 4.467 1.456", "W 0.000 6.254 1.456", "W 0.000 3.574 2.353", "W 2.527 0.000 2.353", "W 2.527 2.680 3.248", "W 0.000 0.893 3.248", "W 3.791 5.361 4.140", "W 1.264 5.361 4.140", "W 2.527 0.893 5.026", "W 0.000 2.680 5.026", "W 0.000 0.000 5.927", "W 2.527 3.574 5.927", "W 2.527 6.254 6.832", "W 0.000 4.467 6.832", "W 3.791 1.787 7.689", "W 1.264 1.787 7.689", "W 2.527 4.467 8.590", "W 0.000 6.254 8.590", "W 0.000 3.574 9.612", "W 2.527 0.000 9.612", "W 2.527 2.680 10.201", "W 0.000 0.893 10.201", "W 1.264 5.361 11.444", "W -1.264 5.361 11.444", "W 0.000 0.893 12.686", "W 2.527 2.680 12.686", "W 2.527 0.000 13.275", "W 0.000 3.574 13.275", "W 0.000 6.254 14.297", "W 2.527 4.467 14.297", "W 1.264 1.787 15.198", "W -1.264 1.787 15.198", "W 0.000 4.467 16.055", "W 2.527 6.254 16.055", "W 2.527 3.574 16.961", "W 0.000 0.000 16.961", "W 0.000 2.680 17.861", "W 2.527 0.893 17.861", "W 1.264 5.361 18.748", "W -1.264 5.361 18.748", "W 0.000 0.893 19.639", "W 2.527 2.680 19.639", "W 2.527 0.000 20.534", "W 0.000 3.574 20.534", "W 0.000 6.254 21.431", "W 2.527 4.467 21.431"]}}, "free_path": {"highest_energy_mJ_per_m2": {"r2SCAN": 2599, "PBEsol": 2539, "RPBE": 2377, "LDA": 2523}, "agreement": "The methods agree on the sign. They span 222, or 9% of their mean size.", "its_share_of_the_vector": 0.38, "curve_r2SCAN": {"share_of_the_vector": [0.062, 0.125, 0.188, 0.25, 0.312, 0.375, 0.438, 0.5, 0.562, 0.625, 0.688, 0.75, 0.812, 0.875, 0.938], "energy_mJ_per_m2": [296, 1099, 1837, 2177, 2447, 2599, 2556, 2525, 2556, 2599, 2447, 2177, 1837, 1099, 296], "restoring_stress_GPa": [18.35, 28.87, 14.76, 8.95, 7.56, 2.35, -1.88, -0.01, 1.88, -2.34, -7.56, -8.95, -14.76, -28.87, -18.35], "expansion_along_the_normal_ang": [0.01, 0.04, 0.1, 0.14, 0.19, 0.22, 0.19, 0.17, 0.19, 0.22, 0.19, 0.14, 0.1, 0.04, 0.01], "move_to_the_side_ang": [0.0, 0.0, 0.0, 0.0, 0.0, -0.01, -0.62, -0.74, -0.62, -0.01, 0.0, 0.0, 0.0, 0.0, 0.0], "shortest_distance_across_the_plane_ang": ["W–W 2.55", "W–W 2.64", "W–W 2.63", "W–W 2.55", "W–W 2.50", "W–W 2.49", "W–W 2.49", "W–W 2.50", "W–W 2.49", "W–W 2.49", "W–W 2.50", "W–W 2.55", "W–W 2.63", "W–W 2.64", "W–W 2.55"]}, "at_the_highest_point_r2SCAN": {"on_the_coarser_mesh_mJ_per_m2": 2598, "nearest_inequivalent_atoms": [{"element": "W", "height_ang": -1.19, "neighbours_ang": "1 W at 2.641, 1 W at 2.658, 1 W at 2.788, 2 W at 2.825, 2 W at 2.858, 1 W at 2.905, 1 W at 2.972, 1 W at 2.985, 1 W at 3.081", "bader_charge_e": -0.06}, {"element": "W", "height_ang": -1.19, "neighbours_ang": "1 W at 2.640, 1 W at 2.655, 1 W at 2.788, 2 W at 2.825, 2 W at 2.857, 1 W at 2.903, 1 W at 2.970, 1 W at 2.983, 1 W at 3.080", "bader_charge_e": -0.06}, {"element": "W", "height_ang": -0.64, "neighbours_ang": "1 W at 2.488, 1 W at 2.536, 1 W at 2.640, 2 W at 2.825, 1 W at 2.891, 1 W at 2.897, 2 W at 2.911", "bader_charge_e": -0.08}, {"element": "W", "height_ang": 0.64, "neighbours_ang": "2 W at 2.537, 1 W at 2.655, 1 W at 2.707, 1 W at 2.850, 1 W at 3.029, 1 W at 3.081, 1 W at 3.091", "bader_charge_e": -0.07}, {"element": "W", "height_ang": 0.64, "neighbours_ang": "2 W at 2.537, 1 W at 2.658, 1 W at 2.709, 1 W at 2.846, 1 W at 3.029, 1 W at 3.080, 1 W at 3.085", "bader_charge_e": -0.07}, {"element": "W", "height_ang": 1.77, "neighbours_ang": "1 W at 2.488, 1 W at 2.518, 1 W at 2.670, 2 W at 2.803, 2 W at 2.922, 2 W at 2.967", "bader_charge_e": -0.03}], "cell_ang": [[5.054, 0.0, 0.0], [0.0, 7.148, 0.0], [-1.895, 0.007, 21.663]], "atoms_ang": ["W 3.791 1.785 0.570", "W 1.264 1.784 0.570", "W 2.527 4.467 1.463", "W 0.000 6.249 1.463", "W 0.000 3.572 2.357", "W 2.527 -0.003 2.357", "W 2.527 2.680 3.253", "W 0.000 0.889 3.253", "W 3.791 5.359 4.150", "W 1.264 5.357 4.150", "W 2.527 0.892 5.024", "W 0.000 2.677 5.024", "W 0.000 -0.010 5.938", "W 2.527 3.579 5.938", "W 2.527 6.277 6.840", "W 0.000 4.439 6.840", "W 3.791 1.774 7.682", "W 1.264 1.796 7.682", "W 2.527 4.484 8.596", "W 0.000 6.232 8.595", "W 0.000 3.645 9.635", "W 2.527 -0.075 9.632", "W 2.527 2.507 10.183", "W 0.000 1.062 10.182", "W 1.895 5.251 11.458", "W -0.632 5.473 11.458", "W 0.632 1.015 12.588", "W 3.159 2.569 12.589", "W 3.159 -0.031 13.201", "W 0.632 3.613 13.204", "W 0.632 6.221 14.192", "W 3.159 4.510 14.192", "W 1.895 1.787 15.106", "W -0.632 1.796 15.106", "W 0.632 4.452 15.969", "W 3.159 6.279 15.969", "W 3.159 3.583 16.867", "W 0.632 0.000 16.866", "W 0.632 2.681 17.778", "W 3.159 0.902 17.778", "W 1.895 5.365 18.655", "W -0.632 5.365 18.655", "W 0.632 0.896 19.552", "W 3.159 2.688 19.552", "W 3.159 0.004 20.446", "W 0.632 3.579 20.446", "W 0.632 6.255 21.341", "W 3.159 4.475 21.341"]}}, "perfect_crystal_r2SCAN": {"space_group": "Pm-3n (223)", "unstrained_cell_to_which_the_indices_refer": {"a_ang": 5.054, "b_ang": 5.054, "c_ang": 5.054, "alpha": 90.0, "beta": 90.0, "gamma": 90.0}, "bulk_modulus_at_fixed_shape_and_sites_GPa": 313, "atoms": [{"element": "W", "neighbours_ang": "2 W at 2.527, 4 W at 2.825", "bader_charge_e": 0.08}, {"element": "W", "neighbours_ang": "12 W at 2.825", "bader_charge_e": -0.25}]}, "run_times": ["r²SCAN relaxation of the perfect crystal, in the DFT code (8 atoms): 26 s on 8 vCPUs (AMD EPYC).", "a search of paths of slip on the learned potential PET-MAD (32 atoms): 96 s on 16 vCPUs (AMD EPYC).", "r²SCAN single points of the perfect crystal, in the DFT code (48 atoms): 1,348 s on 8 vCPUs (Intel Xeon).", "r²SCAN relaxations and single points along a slip, in the DFT code, 23 runs (48 atoms): 366 to 2,102 s each on 16 vCPUs (AMD EPYC, Intel Xeon).", "PBEsol search for the perfect crystal's volume, in the DFT code (8 atoms): 17 s on 8 vCPUs (AMD EPYC).", "PBEsol single points on r²SCAN's structures, in the DFT code (48 atoms): 501 s on 16 vCPUs (Intel Xeon).", "RPBE search for the perfect crystal's volume, in the DFT code (8 atoms): 18 s on 8 vCPUs (AMD EPYC).", "RPBE single points on r²SCAN's structures, in the DFT code (48 atoms): 678 s on 16 vCPUs (AMD EPYC).", "LDA search for the perfect crystal's volume, in the DFT code (8 atoms): 17 s on 8 vCPUs (AMD EPYC).", "LDA single points on r²SCAN's structures, in the DFT code (48 atoms): 518 s on 16 vCPUs (AMD EPYC)."]}